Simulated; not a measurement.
{"formula": "Ni5AlTe2", "space_group": "I4/mmm", "property": "Bader charges", "method": {"name": "r²SCAN+rVV10, with Bader's analysis of the density", "program": "our DFT code", "known_error": "In our tests on over 100 crystals, our DFT code's and VASP's mean charges of an element differed by 0.01 e in the median, and by about 0.3 e at most, in perchlorates, where our DFT code's match a calculation with all the electrons."}, "notes": ["Sites are numbered by element in the order of the structure's list, and are given only where an element's atoms differ by 0.05 e or more.", "A Bader charge is not an oxidation state: in a salt it's usually smaller, and in an alloy it also counts how the atoms share the space.", "Our own script averages the atoms' charges, and gives any maximum of the density on a bond between two like atoms of a non-metal or metalloid to those atoms.", "Electrons between the atoms, as in an electride, count as an atom's unless the density has a maximum there.", "The values leave out spin–orbit coupling."], "caution": "The crystal's structure or ground state is in some doubt; see the notes after the results.", "structure": {"cell": {"a": 3.625, "c": 19.541}, "sites": [["Ni", "2a", 0, 0, 0], ["Ni", "8g", 0, 0.5, 0.0859], ["Al", "2b", 0, 0, 0.5], ["Te", "4e", 0, 0, 0.1725]], "relaxed_in": "r²SCAN+rVV10", "starting_structure": "a guess, made by putting other elements into another crystal's structure, and relaxing or resizing it with learned potentials"}, "values": {"mean_charges_e": {"Ni": -0.4, "Al": 2.04, "Te": -0.03}, "charges_of_unlike_sites_e": {"Ni1": -0.51, "Ni2": -0.37}, "mean_basin_volumes_Å3": {"Ni": 12.8, "Al": 5.0, "Te": 29.8}}, "ground_state": {"method": "r²SCAN+rVV10", "program": "our DFT code", "energy_above_hull_meV_per_atom": 0, "magnetic_order": "antiferromagnetic", "kind_of_order_is_decided_in_this_method": false}, "notes_on_the_results": {"notes": ["The remaining notes are on the crystal's structure and ground state.", "The magnetic order is undecided, since the lowest states are too close to rank with confidence. Only some starts reach its moments, and DFT often gives such a metal moments that the real one lacks, so this one's may not be real."]}, "run_times": {"this_property": ["Our DFT code, r²SCAN+rVV10 single point with Bader charges (8 atoms, 675 k-points, spin-polarised): 40 s on 16 vCPUs (AMD EPYC)."]}}